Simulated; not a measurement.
{"formula": "Ba3LaLuS6", "space_group": "R-3c", "property": "band gap", "method": {"name": "HSE06, without phonons or spin–orbit coupling, but for the values that name the coupling", "program": "dft", "known_error": "In our tests on 150 semiconductors to which it gave 1 to 4 eV, HSE06 missed the measured gap by 0.3 eV on average, and was up to about 1 eV too narrow in ionic ones."}, "notes": ["HSE06's band edges were sought on its k-mesh, at points where the ground state's bands lie at or near their edges, and where its own levels pointed to a narrower gap. So a place that symmetry doesn't fix is usually taken from those bands, and is only rough.", "In our tests on 16 gaps under 4 eV, HSE06 with the coupling was 0.2 eV narrower than measured on average, and it can be 1 eV narrower in an ionic crystal.", "Coordinates of k are in the reciprocal axes of the conventional cell."], "structure": {"cell": {"a": 12.167, "c": 14.348}, "sites": [["Ba", "18e", 0.3753, 0, 0.25], ["La", "6a", 0, 0, 0.25], ["Lu", "6b", 0, 0, 0], ["S", "36f", 0.0243, 0.185, 0.3874]], "relaxed_in": "r²SCAN+rVV10", "starting_structure": "a guess, made by putting other elements into another crystal's structure, and relaxing or resizing it with learned potentials"}, "values": {"band_gap_eV": 3.15, "gap_type": "indirect", "valence_top_at": "Γ", "conduction_bottom_at": "near k = (0.28, 0.28, 0)", "least_direct_gap_eV": 3.19, "least_direct_gap_at": "near k = (0.28, 0.28, 0)", "band_gap_with_spin_orbit_eV": 3.09}, "ground_state": {"method": "r²SCAN+rVV10", "program": "dft", "energy_above_hull_meV_per_atom": 0, "band_gap_eV": 2.57, "magnetic_order": "none"}, "notes_on_the_results": {"notes": ["At their nearest, the two edges' k-points lie 0.29 Å⁻¹ apart.", "The gap with spin–orbit coupling is HSE06's, less the 0.06 eV that the coupling takes from the gap in r²SCAN on this structure."]}, "run_times": {"this_property": ["HSE06 single point with band energies (22 atoms, 3×3×3 k-mesh, bands at 4 k-points): 59 s on 16 vCPUs (AMD EPYC).", "r²SCAN single point, 2 runs (22 atoms): 9 s (3×3×3 k-mesh) and 17 s (80 k-points) on 4 vCPUs (AMD EPYC).", "r²SCAN single point with band energies, 2 runs (22 atoms, 3×3×3 k-mesh): 12 s (bands at 15 k-points) and 17 s (bands at 27 k-points) on 16 vCPUs (Intel Xeon).", "r²SCAN+SOC single point with band energies (22 atoms, 3×3×3 k-mesh, with a search for the band edges over many further k-points): 40 s on 16 vCPUs (Intel Xeon).", "Together these used 36 vCPU-minutes.", "Of these, the runs added for a study of the band edges with spin–orbit coupling (methods run: r²SCAN, r²SCAN+SOC) used 20 vCPU-minutes.", "A calculation may also rest on runs that weren't added for it."]}}